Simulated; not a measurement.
{"title": "Ordered monolayers of R–NH₂ (R = phenyl) on bare Ti(0001)", "method": "Plane-wave PAW DFT in VASP 6.6.1, at 0 K with no vibrations. rev-vdW-DF2 relaxed the structures, and r²SCAN+rVV10, optB88-vdW and BEEF-vdW are single points on those. The three vdW-DFs use VASP's recommended PAW datasets at 500 eV, and r²SCAN+rVV10 harder ones at 600 eV. The single points have real-space projectors, a dipole correction and on a metal a finer mesh of k-points than the relaxations. Smearing is Gaussian, of 0.15 eV on a metal and otherwise 0.03, and energies are extrapolated to none. At each density, rigid molecules with extended chains were packed from random starts, the learned potential PET-MAD-S with D3 relaxed and varied the best of those, and DFT relaxed the lowest few. The free molecule is the lowest of up to four conformers, with its chain extended. Further searches started with a ring lying flat on the face, and at each density also with an upright molecule beside it. That one was free to leave the face.", "known_errors": "This kind of calculation missed our marks against measured monolayers, each of which was compared at its measured density, or else at the one with the lowest energy per molecule. For 33 layers the change of work function was off by 0.5 to 0.6 eV (69 to 87%, by the functional), mostly too negative, which is about as poor as guessing one value. Only 8 of those were measured from a clean face, and there rev-vdW-DF2 was off by 0.4 eV (56%). The tilts of 22 were off by 23° (109%), mostly too large. The thicknesses of 13 were off by 18%, and the densities of 18 by 19%, both mostly too small. The energies are unchecked. A second, harder search of 55 random layers found a packing over 0.1 eV lower for 3 of them, by up to 0.3 eV (16%). It moved their changes of work function, which depend strongly on the packing, by about 0.14 eV (12%) on average, and by up to 1.6 eV. Finer k-points moved 16 layers' energies by at most 0.02 eV (0.3% on average). The layer is a perfect crystal with at most three molecules in its cell, on a flat face. So small a cell can space the heads unevenly, which overstates a layer's crowding. A real layer has disordered chains, domains and pinholes, and may rebuild the face, as thiolates do on Cu, Ag and Au by binding adatoms. The search started from the stated form of the head, with acidic protons free to move, so another form may be lower. No barrier to forming the layer, or to its falling apart, was calculated. The energies leave out the entropy that a gas loses on binding, and any solvent, so they don't by themselves say which density forms. ", "face": {"name": "bare Ti(0001)", "made": "The slab was cut from the bulk crystal, with 4 atomic layers. The lowest 2 are held at the bulk's places. It keeps the lattice constants of r²SCAN+rVV10, and was relaxed again in each layer's own cell.", "caveat": "This slab's lowest state is magnetic in r²SCAN+rVV10, and more weakly so in RPBE, which wasn't checked against a measurement. The values here are with no spin."}, "molecule": {"formula": "C₆H₇N", "smiles": "Nc1ccccc1", "R": "phenyl"}, "equation": "R–NH₂ → RNH₂*", "notation": "* marks what is on the face, and a negative energy is downhill from the clean face and the gas. A tilt is from the face's normal, and the thickness runs from the clean face's highest atom to each molecule's highest, both other than H, and is averaged over the cell's molecules. The change of work function is that of the vacuum level over the face, against that under the slab.", "layers": [{"molecules_per_nm²": 4.49, "area_per_molecule_Å²": 22.3, "molecules_in_the_cell": 2, "k_points": "6×7", "energy_of_the_equation_per_molecule_eV": {"rev-vdW-DF2": -2.29, "r²SCAN+rVV10": -2.67, "optB88-vdW": -2.28, "BEEF-vdW": -1.61}, "energy_per_area_in_rev-vdW-DF2_eV_per_nm²": -10.3, "change_of_work_function_eV": {"rev-vdW-DF2": -1.9, "r²SCAN+rVV10": -2.21, "optB88-vdW": -1.89, "BEEF-vdW": -1.79}, "work_function_of_the_clean_slab_eV": {"rev-vdW-DF2": 4.59, "r²SCAN+rVV10": 4.62, "optB88-vdW": 4.58, "BEEF-vdW": 4.53}, "tilt_of_each_tail_degrees": [88, 65], "thickness_Å": 4.0, "each_molecule's_bonds_to_the_face_Å": ["C–Ti 2.23, N–Ti 2.29, C–Ti 2.29, C–Ti 2.30, C–Ti 2.30, C–Ti 2.31, C–Ti 2.33, C–Ti 2.34, C–Ti 2.34, C–Ti 2.35, C–Ti 2.36, C–Ti 2.36, C–Ti 2.38, C–Ti 2.39, C–Ti 2.40, C–Ti 2.40, C–Ti 2.45, C–Ti 2.52, C–Ti 2.54, N–Ti 2.70", "none"], "packings_relaxed_with_the_potential": 80, "DFT's_other_packings_above_it_eV_per_molecule": [0.17, 0.33, 0.39], "doubts": ["Some of these results are doubtful; see the notes after them."], "notes_on_the_results": {"doubts": ["Not every molecule has a bond to the face, going by distances.", "A ring has leant over, and binds the metal through its own carbons, so its values are unlike an upright layer's, which in BEEF-vdW is often the lower.", "A run with spin in rev-vdW-DF2, on the relaxations' k-points, kept 4.0 μB a cell, which the values leave out."]}}, {"molecules_per_nm²": 3.85, "area_per_molecule_Å²": 26.0, "molecules_in_the_cell": 2, "k_points": "6×6", "energy_of_the_equation_per_molecule_eV": {"rev-vdW-DF2": -2.38, "r²SCAN+rVV10": -2.78, "optB88-vdW": -2.35, "BEEF-vdW": -1.7}, "energy_per_area_in_rev-vdW-DF2_eV_per_nm²": -9.2, "change_of_work_function_eV": {"rev-vdW-DF2": -1.96, "r²SCAN+rVV10": -2.25, "optB88-vdW": -1.94, "BEEF-vdW": -1.83}, "work_function_of_the_clean_slab_eV": {"rev-vdW-DF2": 4.58, "r²SCAN+rVV10": 4.63, "optB88-vdW": 4.58, "BEEF-vdW": 4.53}, "tilt_of_each_tail_degrees": [85, 76], "thickness_Å": 3.8, "each_molecule's_bonds_to_the_face_Å": ["C–Ti 2.22, C–Ti 2.24, C–Ti 2.25, C–Ti 2.28, N–Ti 2.29, C–Ti 2.30, C–Ti 2.30, C–Ti 2.32, C–Ti 2.34, C–Ti 2.35, C–Ti 2.36, C–Ti 2.37, C–Ti 2.38, C–Ti 2.39, C–Ti 2.40, C–Ti 2.41, C–Ti 2.54, C–Ti 2.56, C–Ti 2.57, N–Ti 2.70, N–Ti 2.78", "none"], "packings_relaxed_with_the_potential": 80, "DFT's_other_packings_above_it_eV_per_molecule": [0.0, 0.21, 0.25], "doubts": ["Some of these results are doubtful; see the notes after them."], "notes_on_the_results": {"doubts": ["Not every molecule has a bond to the face, going by distances.", "A ring has leant over, and binds the metal through its own carbons, so its values are unlike an upright layer's, which in BEEF-vdW is often the lower.", "A run with spin in rev-vdW-DF2, on the relaxations' k-points, kept 3.9 μB a cell, which the values leave out."]}}, {"molecules_per_nm²": 3.37, "area_per_molecule_Å²": 29.7, "molecules_in_the_cell": 1, "k_points": "8×8", "energy_of_the_equation_per_molecule_eV": {"rev-vdW-DF2": -3.16, "r²SCAN+rVV10": -3.71, "optB88-vdW": -2.96, "BEEF-vdW": -1.88}, "energy_per_area_in_rev-vdW-DF2_eV_per_nm²": -10.6, "change_of_work_function_eV": {"rev-vdW-DF2": -1.99, "r²SCAN+rVV10": -2.3, "optB88-vdW": -1.94, "BEEF-vdW": -1.8}, "work_function_of_the_clean_slab_eV": {"rev-vdW-DF2": 4.58, "r²SCAN+rVV10": 4.63, "optB88-vdW": 4.58, "BEEF-vdW": 4.53}, "tilt_of_each_tail_degrees": [92], "thickness_Å": 3.2, "each_molecule's_bonds_to_the_face_Å": ["C–Ti 2.26, C–Ti 2.27, C–Ti 2.28, C–Ti 2.29, C–Ti 2.29, C–Ti 2.35, C–Ti 2.36, C–Ti 2.37, C–Ti 2.39, C–Ti 2.39, C–Ti 2.40, C–Ti 2.41, C–Ti 2.42, C–Ti 2.43, C–Ti 2.43, C–Ti 2.47, C–Ti 2.53, C–Ti 2.64"], "packings_relaxed_with_the_potential": 54, "DFT's_other_packings_above_it_eV_per_molecule": [1.17, 1.32], "doubts": ["Some of these results are doubtful; see the notes after them."], "notes_on_the_results": {"doubts": ["A ring has leant over, and binds the metal through its own carbons, so its values are unlike an upright layer's, which in BEEF-vdW is often the lower.", "A run with spin in rev-vdW-DF2, on the relaxations' k-points, kept 2.7 μB a cell, which the values leave out."]}}], "between_the_densities": {"molecules_per_nm²_with_the_lowest_energy_per_molecule": {"rev-vdW-DF2": 3.37, "r²SCAN+rVV10": 3.37, "optB88-vdW": 3.37, "BEEF-vdW": 3.37}, "one_density_is_within_0.05_eV_of_the_lowest_in_every_method": true, "energy_of_each_added_molecule_eV": {"from 3.37 to 3.85 per nm²": {"rev-vdW-DF2": 3.1, "r²SCAN+rVV10": 3.8, "optB88-vdW": 1.9, "BEEF-vdW": -0.4}, "from 3.85 to 4.49 per nm²": {"rev-vdW-DF2": -1.8, "r²SCAN+rVV10": -2.0, "optB88-vdW": -1.9, "BEEF-vdW": -1.1}}, "note": "An added molecule's energy is a small difference between two layers, which magnifies their errors several times."}, "structure_of_one_layer": {"molecules_per_nm²": 3.37, "cell_Å": [[5.855, 0.0, 0.0], [-2.928, 5.071, 0.0], [0.0, 0.0, 30.0]], "atoms_Å": ["Ti 0.00 1.69 1.00 held", "Ti 1.46 0.85 3.31 held", "Ti 0.05 1.63 5.61", "Ti 1.54 0.90 7.93", "Ti -1.46 4.23 1.00 held", "Ti 0.00 3.38 3.31 held", "Ti -1.50 4.30 5.62", "Ti -0.11 3.32 7.73", "Ti 2.93 1.69 1.00 held", "Ti 4.39 0.85 3.31 held", "Ti 3.06 1.76 5.76", "Ti 4.48 0.77 8.00", "Ti 1.46 4.23 1.00 held", "Ti 2.93 3.38 3.31 held", "Ti 1.48 4.22 5.66", "Ti 2.91 3.47 8.02", "N 1.94 4.52 11.06", "C 1.42 4.16 9.71", "C 1.36 2.65 9.49", "C 0.04 1.93 9.54", "C -1.22 2.71 9.62", "C -1.20 4.18 9.55", "C 0.12 4.91 9.48", "H 1.16 4.55 11.73", "H 2.58 3.80 11.41", "H 2.04 2.18 10.22", "H -0.02 1.09 10.25", "H -1.94 2.29 10.33", "H -1.92 4.66 10.22", "H 0.10 5.75 10.19"]}, "run_times": ["rev-vdW-DF2 relaxation of a molecule in VASP, with the learned potential PET-MAD-S choosing the steps (14 atoms): 173 s on 32 vCPUs (AMD EPYC).", "single points of a molecule in VASP, in rev-vdW-DF2, optB88-vdW, BEEF-vdW (14 atoms): 214 s on 32 vCPUs (AMD EPYC).", "single points of a molecule in VASP, in r²SCAN+rVV10 (14 atoms): 139 s on 32 vCPUs (AMD EPYC).", "search over packings with the learned potential PET-MAD-S and D3, 7 runs (52 to 60 atoms): 305 to 463 s each on 32 vCPUs (AMD EPYC, Intel Xeon).", "rev-vdW-DF2 relaxation in VASP, with the learned potential PET-MAD-S choosing the steps, 8 runs (52 to 56 atoms): 1,783 to 5,649 s each on 32 vCPUs (AMD EPYC, Intel Xeon).", "rev-vdW-DF2 relaxation in VASP, with the learned potential PET-MAD-S choosing the steps, 11 runs (16 to 30 atoms): 829 to 2,955 s each on 16 vCPUs (AMD EPYC, Intel Xeon).", "single points in VASP, in rev-vdW-DF2, optB88-vdW, BEEF-vdW, 2 runs (52 to 56 atoms): 1,807 to 3,045 s each on 32 vCPUs (AMD EPYC).", "single points in VASP, in r²SCAN+rVV10, 6 runs (16 to 56 atoms): 4,778 to 10,759 s each on 32 vCPUs (AMD EPYC, Intel Xeon).", "single points in VASP, in rev-vdW-DF2, with spin, 2 runs (52 to 56 atoms): 1,271 to 3,291 s each on 32 vCPUs (AMD EPYC).", "single points in VASP, in rev-vdW-DF2, optB88-vdW, BEEF-vdW, 4 runs (16 to 30 atoms): 2,299 to 4,083 s each on 16 vCPUs (AMD EPYC).", "search over packings with the learned potential PET-MAD-S and D3, 2 runs (30 atoms): 96 to 140 s each on 16 vCPUs (AMD EPYC, Intel Xeon).", "single points in VASP, in rev-vdW-DF2, with spin (30 atoms): 1,599 s on 16 vCPUs (AMD EPYC)."]}